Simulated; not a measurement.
{"title": "Ordered monolayers of R–COOH (R = undec-10-enyl) on bare Ag(111)", "method": "Plane-wave PAW DFT in VASP 6.6.1, at 0 K with no vibrations. rev-vdW-DF2 relaxed the structures, and r²SCAN+rVV10, optB88-vdW and BEEF-vdW are single points on those. The three vdW-DFs use VASP's recommended PAW datasets at 500 eV, and r²SCAN+rVV10 harder ones at 600 eV. The single points have real-space projectors, a dipole correction and on a metal a finer mesh of k-points than the relaxations. Smearing is Gaussian, of 0.15 eV on a metal and otherwise 0.03, and energies are extrapolated to none. At each density, rigid molecules with extended chains were packed from random starts, the learned potential PET-MAD-S with D3 relaxed and varied the best of those, and DFT relaxed the lowest few. The free molecule is the lowest of up to four conformers, with its chain extended.", "known_errors": "This kind of calculation missed our marks against measured monolayers, each of which was compared at its measured density, or else at the one with the lowest energy per molecule. For 33 layers the change of work function was off by 0.5 to 0.6 eV (69 to 87%, by the functional), mostly too negative, which is about as poor as guessing one value. Only 8 of those were measured from a clean face, and there rev-vdW-DF2 was off by 0.4 eV (56%). The tilts of 22 were off by 23° (109%), mostly too large. The thicknesses of 13 were off by 18%, and the densities of 18 by 19%, both mostly too small. The energies are unchecked. A second, harder search of 55 random layers found a packing over 0.1 eV lower for 3 of them, by up to 0.3 eV (16%). It moved their changes of work function, which depend strongly on the packing, by about 0.14 eV (12%) on average, and by up to 1.6 eV. Finer k-points moved 16 layers' energies by at most 0.02 eV (0.3% on average). The layer is a perfect crystal with at most three molecules in its cell, on a flat face. So small a cell can space the heads unevenly, which overstates a layer's crowding. A real layer has disordered chains, domains and pinholes, and may rebuild the face, as thiolates do on Cu, Ag and Au by binding adatoms. The search started from the stated form of the head, with acidic protons free to move, so another form may be lower. No barrier to forming the layer, or to its falling apart, was calculated. The energies leave out the entropy that a gas loses on binding, and any solvent, so they don't by themselves say which density forms. ", "face": {"name": "bare Ag(111)", "made": "The slab was cut from the bulk crystal, with 4 atomic layers. The lowest 2 are held at the bulk's places. It keeps the lattice constants of r²SCAN+rVV10, and was relaxed again in each layer's own cell."}, "molecule": {"formula": "C₁₂H₂₂O₂", "smiles": "OC(=O)CCCCCCCCCC=C", "R": "undec-10-enyl"}, "equation": "R–COOH → RCOO* + ½ H₂", "notation": "* marks what is on the face, and a negative energy is downhill from the clean face and the gas. A tilt is from the face's normal, and the thickness runs from the clean face's highest atom to each molecule's highest, both other than H, and is averaged over the cell's molecules. The change of work function is that of the vacuum level over the face, against that under the slab.", "layers": [{"molecules_per_nm²": 5.56, "area_per_molecule_Å²": 18.0, "molecules_in_the_cell": 2, "k_points": "6×9", "energy_of_the_equation_per_molecule_eV": {"rev-vdW-DF2": -1.11, "r²SCAN+rVV10": -1.38, "optB88-vdW": -1.62, "BEEF-vdW": -0.49}, "energy_per_area_in_rev-vdW-DF2_eV_per_nm²": -6.1, "change_of_work_function_eV": {"rev-vdW-DF2": 0.03, "r²SCAN+rVV10": 0.17, "optB88-vdW": 0.08, "BEEF-vdW": 0.3}, "work_function_of_the_clean_slab_eV": {"rev-vdW-DF2": 4.77, "r²SCAN+rVV10": 4.53, "optB88-vdW": 4.79, "BEEF-vdW": 4.65}, "tilt_of_each_tail_degrees": [28, 28], "thickness_Å": 15.1, "gauche_bonds_within_the_cell's_tails": 0, "each_molecule's_bonds_to_the_face_Å": ["O–Ag 2.19, O–Ag 2.31", "O–Ag 2.21, O–Ag 2.39, O–Ag 2.48"], "packings_relaxed_with_the_potential": 80, "DFT's_other_packings_above_it_eV_per_molecule": [0.0, 0.0]}, {"molecules_per_nm²": 4.63, "area_per_molecule_Å²": 21.6, "molecules_in_the_cell": 1, "k_points": "10×10", "energy_of_the_equation_per_molecule_eV": {"rev-vdW-DF2": -1.03, "r²SCAN+rVV10": -1.27, "optB88-vdW": -1.51, "BEEF-vdW": -0.67}, "energy_per_area_in_rev-vdW-DF2_eV_per_nm²": -4.8, "change_of_work_function_eV": {"rev-vdW-DF2": -0.15, "r²SCAN+rVV10": -0.05, "optB88-vdW": -0.14, "BEEF-vdW": 0.09}, "work_function_of_the_clean_slab_eV": {"rev-vdW-DF2": 4.77, "r²SCAN+rVV10": 4.53, "optB88-vdW": 4.8, "BEEF-vdW": 4.65}, "tilt_of_each_tail_degrees": [36], "thickness_Å": 14.1, "gauche_bonds_within_the_cell's_tails": 0, "each_molecule's_bonds_to_the_face_Å": ["O–Ag 2.28, O–Ag 2.33, O–Ag 2.42"], "packings_relaxed_with_the_potential": 66, "DFT's_other_packings_above_it_eV_per_molecule": [0.02, 0.02]}, {"molecules_per_nm²": 3.97, "area_per_molecule_Å²": 25.2, "molecules_in_the_cell": 2, "k_points": "4×9", "energy_of_the_equation_per_molecule_eV": {"rev-vdW-DF2": -1.06, "r²SCAN+rVV10": -1.29, "optB88-vdW": -1.55, "BEEF-vdW": -0.68}, "energy_per_area_in_rev-vdW-DF2_eV_per_nm²": -4.2, "change_of_work_function_eV": {"rev-vdW-DF2": 0.15, "r²SCAN+rVV10": 0.21, "optB88-vdW": 0.19, "BEEF-vdW": 0.37}, "work_function_of_the_clean_slab_eV": {"rev-vdW-DF2": 4.8, "r²SCAN+rVV10": 4.55, "optB88-vdW": 4.81, "BEEF-vdW": 4.67}, "tilt_of_each_tail_degrees": [47, 46], "thickness_Å": 12.2, "gauche_bonds_within_the_cell's_tails": 0, "each_molecule's_bonds_to_the_face_Å": ["O–Ag 2.24, O–Ag 2.31", "O–Ag 2.27, O–Ag 2.42, O–Ag 2.43"], "packings_relaxed_with_the_potential": 80, "DFT's_other_packings_above_it_eV_per_molecule": [0.01, 0.02]}], "between_the_densities": {"molecules_per_nm²_with_the_lowest_energy_per_molecule": {"rev-vdW-DF2": 5.56, "r²SCAN+rVV10": 5.56, "optB88-vdW": 5.56, "BEEF-vdW": 3.97}, "one_density_is_within_0.05_eV_of_the_lowest_in_every_method": false, "energy_of_each_added_molecule_eV": {"from 3.97 to 4.63 per nm²": {"rev-vdW-DF2": -0.8, "r²SCAN+rVV10": -1.1, "optB88-vdW": -1.3, "BEEF-vdW": -0.6}, "from 4.63 to 5.56 per nm²": {"rev-vdW-DF2": -1.5, "r²SCAN+rVV10": -1.9, "optB88-vdW": -2.2, "BEEF-vdW": 0.4}}, "note": "An added molecule's energy is a small difference between two layers, which magnifies their errors several times."}, "structure_of_one_layer": {"molecules_per_nm²": 4.63, "cell_Å": [[-4.324, 2.496, 0.0], [0.0, -4.993, 0.0], [0.0, 0.0, 42.0]], "atoms_Å": ["Ag -1.44 -0.83 1.00 held", "Ag 0.00 -1.66 3.35 held", "Ag -2.89 -0.00 5.74", "Ag -1.45 -0.86 8.07", "Ag -2.88 1.66 1.00 held", "Ag -1.44 0.83 3.35 held", "Ag 0.01 -0.01 5.73", "Ag -2.89 1.66 8.09", "Ag 0.00 -3.33 1.00 held", "Ag -2.88 -1.66 3.35 held", "Ag -1.45 -2.49 5.74", "Ag 0.03 -3.32 8.05", "O -0.78 -4.62 9.93", "C -1.54 -3.93 10.72", "O -2.56 -3.28 10.35", "C -1.11 -3.88 12.17", "C -0.80 -5.26 12.76", "C -0.20 -5.14 14.16", "C 0.13 -6.49 14.81", "C 0.78 -6.34 16.19", "C 1.10 -7.68 16.86", "C 1.76 -7.52 18.23", "C 2.06 -8.85 18.92", "C 2.68 -8.67 20.31", "C 2.95 -9.96 21.01", "C 2.38 -10.35 22.15", "H -1.88 -3.35 12.75", "H -0.19 -3.26 12.20", "H -0.09 -5.77 12.08", "H -1.72 -5.87 12.79", "H 0.72 -4.53 14.11", "H -0.89 -4.58 14.82", "H -0.80 -7.09 14.90", "H 0.80 -7.06 14.15", "H 0.11 -5.76 16.85", "H 1.70 -5.75 16.09", "H 1.77 -8.27 16.19", "H 0.17 -8.27 16.96", "H 1.11 -6.91 18.88", "H 2.70 -6.94 18.12", "H 2.74 -9.46 18.28", "H 1.13 -9.44 19.01", "H 2.01 -8.04 20.93", "H 3.63 -8.10 20.20", "H 3.66 -10.64 20.51", "H 1.67 -9.70 22.67", "H 2.61 -11.31 22.61"]}, "run_times": ["rev-vdW-DF2 relaxation of a molecule in VASP, with the learned potential PET-MAD-S choosing the steps, 4 runs (36 atoms): 355 to 685 s each on 32 vCPUs (AMD EPYC, Intel Xeon).", "single points of a molecule in VASP, in rev-vdW-DF2, optB88-vdW, BEEF-vdW (36 atoms): 365 s on 32 vCPUs (AMD EPYC).", "single points of a molecule in VASP, in r²SCAN+rVV10 (36 atoms): 386 s on 32 vCPUs (AMD EPYC).", "rev-vdW-DF2 relaxation of a molecule in VASP, with the learned potential PET-MAD-S choosing the steps (2 atoms): 160 s on 8 vCPUs (AMD EPYC).", "single points of a molecule in VASP, in rev-vdW-DF2, optB88-vdW, BEEF-vdW (2 atoms): 206 s on 8 vCPUs (AMD EPYC).", "single points of a molecule in VASP, in r²SCAN+rVV10 (2 atoms): 183 s on 8 vCPUs (AMD EPYC).", "search over packings with the learned potential PET-MAD-S and D3, 2 runs (90 to 98 atoms): 460 to 504 s each on 32 vCPUs (AMD EPYC, Intel Xeon).", "rev-vdW-DF2 relaxation in VASP, with the learned potential PET-MAD-S choosing the steps, 6 runs (90 to 98 atoms): 1,359 to 5,389 s each on 32 vCPUs (AMD EPYC, Intel Xeon).", "rev-vdW-DF2 relaxation in VASP, with the learned potential PET-MAD-S choosing the steps, 10 runs (12 to 47 atoms): 240 to 2,558 s each on 16 vCPUs (AMD EPYC, Intel Xeon).", "single points in VASP, in rev-vdW-DF2, optB88-vdW, BEEF-vdW, 3 runs (90 to 98 atoms): 1,191 to 3,174 s each on 32 vCPUs (AMD EPYC, Intel Xeon).", "single points in VASP, in r²SCAN+rVV10, 6 runs (12 to 98 atoms): 1,378 to 4,697 s each on 32 vCPUs (AMD EPYC, Intel Xeon).", "single points in VASP, in rev-vdW-DF2, with spin, 2 runs (90 to 98 atoms): 733 to 900 s each on 32 vCPUs (AMD EPYC).", "single points in VASP, in rev-vdW-DF2, optB88-vdW, BEEF-vdW, 5 runs (12 to 47 atoms): 1,048 to 2,822 s each on 16 vCPUs (AMD EPYC, Intel Xeon).", "search over packings with the learned potential PET-MAD-S and D3 (47 atoms): 207 s on 16 vCPUs (AMD EPYC).", "single points in VASP, in rev-vdW-DF2, with spin (47 atoms): 462 s on 16 vCPUs (Intel Xeon)."]}